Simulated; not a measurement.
{"title": "Ordered monolayers of R–SO₃H (R = butyl) on bare β-Ga₂O₃(010)", "method": "Plane-wave PAW DFT in VASP 6.6.1, at 0 K with no vibrations. rev-vdW-DF2 relaxed the structures, and r²SCAN+rVV10, optB88-vdW and BEEF-vdW are single points on those. The three vdW-DFs use VASP's recommended PAW datasets at 500 eV, and r²SCAN+rVV10 harder ones at 600 eV. The single points have real-space projectors, a dipole correction and on a metal a finer mesh of k-points than the relaxations. Smearing is Gaussian, of 0.15 eV on a metal and otherwise 0.03, and energies are extrapolated to none. At each density, rigid molecules with extended chains were packed from random starts, the learned potential PET-MAD-S with D3 relaxed and varied the best of those, and DFT relaxed the lowest few. The free molecule is the lowest of up to four conformers, with its chain extended. A second search on the potential began from the lowest arrangements of the heads and their protons that it had found with ethyl tails. Where a layer seemed to lie too high it had a further start, which was built from a like layer with another tail or on a like face, or came from a longer search on the potential.", "known_errors": "This kind of calculation missed our marks against measured monolayers, each of which was compared at its measured density, or else at the one with the lowest energy per molecule. For 33 layers the change of work function was off by 0.5 to 0.6 eV (69 to 87%, by the functional), mostly too negative, which is about as poor as guessing one value. Only 8 of those were measured from a clean face, and there rev-vdW-DF2 was off by 0.4 eV (56%). The tilts of 22 were off by 23° (109%), mostly too large. The thicknesses of 13 were off by 18%, and the densities of 18 by 19%, both mostly too small. The energies are unchecked. A second, harder search of 55 random layers found a packing over 0.1 eV lower for 3 of them, by up to 0.3 eV (16%). It moved their changes of work function, which depend strongly on the packing, by about 0.14 eV (12%) on average, and by up to 1.6 eV. Finer k-points moved 16 layers' energies by at most 0.02 eV (0.3% on average). The layer is a perfect crystal with at most three molecules in its cell, on a flat face. So small a cell can space the heads unevenly, which overstates a layer's crowding. A real layer has disordered chains, domains and pinholes, and may rebuild the face, as thiolates do on Cu, Ag and Au by binding adatoms. The search started from the stated form of the head, with acidic protons free to move, so another form may be lower. No barrier to forming the layer, or to its falling apart, was calculated. The energies leave out the entropy that a gas loses on binding, and any solvent, so they don't by themselves say which density forms. ", "face": {"name": "bare β-Ga₂O₃(010)", "made": "The slab was cut from the bulk crystal, with 6 planes, of which the lowest 2 are held. Its back is bare and relaxed. It keeps the lattice constants of r²SCAN+rVV10, and was relaxed again in each layer's own cell.", "known_error": "The values are for the face as it was prepared, unless a doubt says otherwise. "}, "molecule": {"formula": "C₄H₁₀O₃S", "smiles": "OS(=O)(=O)CCCC", "R": "butyl"}, "equation": "R–SO₃H → RSO₃* + H*", "notation": "* marks what is on the face, and a negative energy is downhill from the clean face and the gas. The H* is on one of the face's anions. A tilt is from the face's normal, and the thickness runs from the clean face's highest atom to each molecule's highest, both other than H, and is averaged over the cell's molecules. The change of work function is that of the vacuum level over the face, against that under the slab. It leaves out band bending.", "layers": [{"molecules_per_nm²": 4.37, "area_per_molecule_Å²": 22.9, "molecules_in_the_cell": 3, "k_points": "2×3", "energy_of_the_equation_per_molecule_eV": {"r²SCAN+rVV10": -3.3, "optB88-vdW": -3.23}, "energy_per_area_in_rev-vdW-DF2_eV_per_nm²": -12.8, "tilt_of_each_tail_degrees": [32, 34, 25], "thickness_Å": 6.8, "gauche_bonds_within_the_cell's_tails": 0, "each_molecule's_bonds_to_the_face_Å": ["O–Ga 2.04", "O–Ga 1.91, O–Ga 1.92", "O–Ga 2.01"], "packings_relaxed_with_the_potential": 475, "DFT's_other_packings_above_it_eV_per_molecule": [0.04, 0.09, 0.09]}, {"molecules_per_nm²": 2.91, "area_per_molecule_Å²": 34.4, "molecules_in_the_cell": 2, "k_points": "2×3", "energy_of_the_equation_per_molecule_eV": {"r²SCAN+rVV10": -3.56, "optB88-vdW": -3.46}, "energy_per_area_in_rev-vdW-DF2_eV_per_nm²": -9.2, "tilt_of_each_tail_degrees": [37, 84], "thickness_Å": 5.1, "gauche_bonds_within_the_cell's_tails": 0, "each_molecule's_bonds_to_the_face_Å": ["O–Ga 1.89, O–Ga 1.93", "O–Ga 1.95"], "packings_relaxed_with_the_potential": 444, "DFT's_other_packings_above_it_eV_per_molecule": [0.0, 0.13]}, {"molecules_per_nm²": 1.46, "area_per_molecule_Å²": 68.7, "molecules_in_the_cell": 1, "k_points": "2×3", "energy_of_the_equation_per_molecule_eV": {"r²SCAN+rVV10": -4.12, "optB88-vdW": -3.93}, "energy_per_area_in_rev-vdW-DF2_eV_per_nm²": -5.3, "tilt_of_each_tail_degrees": [82], "thickness_Å": 3.6, "gauche_bonds_within_the_cell's_tails": 0, "each_molecule's_bonds_to_the_face_Å": ["O–Ga 1.90, O–Ga 1.97"], "packings_relaxed_with_the_potential": 238, "DFT's_other_packings_above_it_eV_per_molecule": [0.06, 0.06, 0.1]}], "between_the_densities": {"molecules_per_nm²_with_the_lowest_energy_per_molecule": {"rev-vdW-DF2": 1.46, "r²SCAN+rVV10": 1.46, "optB88-vdW": 1.46, "BEEF-vdW": 1.46}, "one_density_is_within_0.05_eV_of_the_lowest_in_every_method": true, "energy_of_each_added_molecule_eV": {"from 1.46 to 2.91 per nm²": {"rev-vdW-DF2": -2.7, "r²SCAN+rVV10": -3.0, "optB88-vdW": -3.0, "BEEF-vdW": -2.3}}, "note": "An added molecule's energy is a small difference between two layers, which magnifies their errors several times."}, "structure_of_one_layer": {"molecules_per_nm²": 4.37, "cell_Å": [[2.884, 11.854, 0.0], [-5.797, 0.0, 0.0], [0.0, 0.0, 36.0]], "atoms_Å": ["Ga -2.88 7.38 1.37 held", "Ga -0.05 4.48 1.37 held", "Ga 1.46 10.06 1.40 held", "Ga -4.38 1.80 1.40 held", "O -1.26 7.88 1.00 held", "O -1.66 3.98 1.00 held", "O 1.37 8.22 1.04 held", "O -4.30 3.64 1.04 held", "O -4.34 0.07 1.01 held", "O 1.42 11.79 1.01 held", "Ga -1.46 0.98 2.49 held", "Ga -1.47 10.88 2.49 held", "Ga -2.79 4.06 2.47 held", "Ga -0.13 7.80 2.47 held", "O 0.07 2.01 2.72 held", "O -2.99 9.85 2.72 held", "O -2.98 2.07 2.68 held", "O 0.05 9.79 2.68 held", "O 0.10 5.85 2.57 held", "O -3.03 6.01 2.57 held", "Ga -2.93 6.95 4.22", "Ga 0.01 4.91 4.21", "Ga 1.53 9.94 4.25", "Ga -4.46 1.91 4.25", "O -1.30 7.79 4.12", "O -1.63 4.07 4.11", "O 1.29 7.97 4.15", "O -4.22 3.89 4.14", "O -4.31 -0.02 4.14", "O -1.50 0.02 4.14", "Ga -1.44 1.04 5.68", "Ga -1.48 10.82 5.68", "Ga -2.78 4.05 5.67", "Ga -0.15 7.81 5.68", "O 0.15 1.95 5.76", "O -3.07 9.91 5.76", "O -3.01 2.07 5.69", "O 0.09 9.78 5.71", "O 0.06 5.91 5.74", "O -2.98 5.96 5.76", "Ga -2.98 6.88 7.40", "Ga 0.05 4.92 7.32", "Ga 1.47 9.96 7.28", "Ga -4.38 1.90 7.27", "O -1.39 7.81 7.25", "O -1.53 4.01 7.23", "O 1.29 7.98 7.27", "O -4.21 3.87 7.22", "O -1.38 11.82 7.25", "O -1.53 0.05 7.26", "Ga -1.53 1.10 8.78", "Ga -1.37 10.81 8.79", "Ga -2.71 4.03 8.74", "Ga -0.22 7.86 8.73", "O 0.16 1.78 8.76", "O -3.05 10.10 8.76", "O -3.01 2.16 8.71", "O 0.10 9.72 8.74", "O 0.20 6.01 8.86", "O -3.10 5.82 8.91", "O 0.97 3.65 10.35", "S -0.22 4.03 11.15", "O -1.48 3.77 10.35", "O -0.14 5.35 11.74", "C -0.32 2.82 12.47", "C 0.66 3.14 13.59", "C 0.68 2.03 14.65", "C 1.74 2.28 15.72", "H -0.11 1.85 12.00", "H -1.37 2.82 12.81", "H 1.67 3.26 13.16", "H 0.39 4.10 14.06", "H 0.88 1.06 14.15", "H -0.32 1.94 15.11", "H 2.74 2.33 15.27", "H 1.74 1.47 16.47", "H 1.56 3.23 16.25", "O -0.27 13.20 12.11", "S -0.05 12.01 11.34", "O 1.20 12.05 10.47", "O -1.25 11.70 10.47", "C 0.22 10.62 12.41", "C 1.19 10.96 13.54", "C 1.26 9.81 14.54", "C 2.35 10.04 15.59", "H 0.57 9.80 11.76", "H -0.79 10.36 12.77", "H 2.19 11.14 13.12", "H 0.86 11.88 14.05", "H 1.45 8.87 14.00", "H 0.28 9.69 15.04", "H 3.34 10.11 15.10", "H 2.39 9.21 16.32", "H 2.18 10.97 16.15", "O 4.47 7.92 10.41", "S 3.20 8.09 11.20", "O 2.02 8.17 10.30", "O 3.30 9.25 12.07", "C 2.96 6.65 12.23", "C 3.72 6.77 13.55", "C 3.47 5.56 14.46", "C 4.24 5.66 15.77", "H 3.25 5.78 11.63", "H 1.86 6.62 12.38", "H 4.80 6.85 13.34", "H 3.42 7.69 14.07", "H 3.74 4.64 13.92", "H 2.38 5.49 14.67", "H 5.33 5.73 15.58", "H 4.07 4.77 16.40", "H 3.94 6.55 16.34", "H -3.37 9.46 9.47", "H 1.22 5.92 9.11", "H 0.48 2.42 9.48"]}, "run_times": ["rev-vdW-DF2 relaxation of a molecule in VASP, with the learned potential PET-MAD-S choosing the steps, 3 runs (18 atoms): 219 to 421 s each on 32 vCPUs (AMD EPYC, Intel Xeon).", "single points of a molecule in VASP, in rev-vdW-DF2, optB88-vdW, BEEF-vdW (18 atoms): 311 s on 32 vCPUs (AMD EPYC).", "single points of a molecule in VASP, in r²SCAN+rVV10 (18 atoms): 372 s on 32 vCPUs (AMD EPYC).", "search over packings with the learned potential PET-MAD-S and D3, 12 runs (84 to 114 atoms): 680 to 1,387 s each on 32 vCPUs (AMD EPYC, Intel Xeon).", "rev-vdW-DF2 relaxation in VASP, with the learned potential PET-MAD-S choosing the steps, 15 runs (60 to 114 atoms): 378 to 1,568 s each on 32 vCPUs (AMD EPYC, Intel Xeon).", "single points in VASP, in rev-vdW-DF2, optB88-vdW, BEEF-vdW, 4 runs (60 to 114 atoms): 710 to 1,295 s each on 32 vCPUs (AMD EPYC, Intel Xeon).", "single points in VASP, in r²SCAN+rVV10, 4 runs (60 to 114 atoms): 2,019 to 4,150 s each on 32 vCPUs (AMD EPYC).", "single points in VASP, in rev-vdW-DF2, with spin, 3 runs (78 to 114 atoms): 447 to 740 s each on 32 vCPUs (AMD EPYC).", "search over packings with the learned potential PET-MAD-S and D3, 6 runs (72 to 78 atoms): 344 to 551 s each on 16 vCPUs (AMD EPYC, Intel Xeon)."]}